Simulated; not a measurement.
{"formula": "Sr4CaB3N6", "space_group": "Im-3m", "property": "orbital make-up of the electronic states", "method": {"name": "r²SCAN, with Löwdin's projections of the states", "program": "our DFT code", "known_error": "In our tests on 61 crystals, our DFT code and VASP agreed within 0.05 eV on a centre and 1 point on a share nine times in ten, but another choice of orbitals often changes a share by 10 to 60% of itself, and typically moves a centre by 0.1 eV, or by 0.3 for an early metal's d and 0.7 for a metal's p."}, "notes": ["Our DFT code projects the states on free atoms' orbitals, made orthogonal by Löwdin's method, and our own script averages over energy, so counts and shares are approximate.", "A shell's centre is the mean energy of the middle 80% of its filled states, over all its element's atoms, and its marks are the means around their 10% and 90% points. Its count includes its share of the bonds, so a formally empty shell has one too.", "What a shell has below the lowest energy that is counted, as in the 2s bands of N, O and F, is left out, so its count can be short.", "Energies are from the Fermi level, and states are counted down to −12 eV. A shell may have gaps between its marks, so its centre is a mean and needn't be a level. Weight in a distant band can pull a mark far out, and the centre too.", "Densities of states are of both spins, and are converged to about 5%, except beside narrow peaks and in dips. Those at the Fermi level are averaged over about 0.1 eV, so beside a steep edge they take in its tail.", "The rest of the states lies in shells that aren't named, such as most elements' outer s, or in no orbital, as between the atoms. Most metals' empty p shells aren't projected on, so their neighbours' counts and shares take in part of that weight.", "The empty d shells of Sr and Ca are projected on for the shares, and not for the counts.", "The d shells of Sr and Ca are wide enough to take in part of the neighbours' states, so their weight at the Fermi level can be too high."], "structure": {"cell": {"a": 7.599}, "sites": [["Sr", "8c", 0.25, 0.25, 0.25], ["Ca", "2a", 0, 0, 0], ["B", "6b", 0, 0.5, 0.5], ["N", "12e", 0.3219, 0, 0]], "relaxed_in": "r²SCAN", "starting_structure": "a guess, made by putting other elements into another crystal's structure, and relaxing or resizing it with learned potentials"}, "values": {"filled_shells": {"B 2p": {"electrons_per_atom": 1.5, "centre_eV": -6.63, "lower_mark_eV": -7.2, "upper_mark_eV": -5.8}, "N 2p": {"electrons_per_atom": 4.5, "centre_eV": -5.92, "lower_mark_eV": -7.8, "upper_mark_eV": -4.2}}, "states_at_the_fermi_level_per_eV_per_atom": 0.48, "mean_states_per_eV_per_atom_in_ranges_from_the_fermi_level": {"−1.5 to 0 eV": 0.048, "−0.3 to 0 eV": 0.18, "0 to 0.3 eV": 0.68, "0 to 1.5 eV": 0.58}, "shares_at_the_fermi_level_percent": {"Sr 4d": 46, "Ca 3d": 16, "B 2p": 14, "N 2p": 10, "the rest": 15}, "states_at_the_fermi_level_per_eV_per_atom_of_its_element": {"Sr 4d": 0.77, "Ca 3d": 1.04, "B 2p": 0.31, "N 2p": 0.11}}, "ground_state": {"method": "r²SCAN", "program": "our DFT code", "energy_above_hull_meV_per_atom": 15, "magnetic_order": "none"}, "notes_on_the_results": {"notes": ["Within 1.5 eV of the Fermi level the density of states, per eV and atom and averaged over about 0.1 eV, is highest (0.75) at +0.60 eV. Unaveraged, it is under 0.002, as in a gap or a very light band, from about −3.68 to −1.03 eV.", "The remaining notes are on the crystal's structure and ground state.", "The ground state's Fermi level lies about 1.1 eV above a gap of about 2.6 eV, with 1 electron between them for every 14 atoms."]}, "run_times": {"this_property": ["Our DFT code, r²SCAN single point with density of states, 2 runs (14 atoms, 7×7×7 k-mesh, 12×12×12 k-mesh for the density of states): 9 to 13 s each on 16 vCPUs (AMD EPYC).", "Of these, the runs added for the analysis of the shells (methods run: r²SCAN) used 3.5 vCPU-minutes.", "Of these, the runs added for the analysis of the Fermi level (methods run: r²SCAN) used 2.4 vCPU-minutes.", "A calculation may also rest on runs that weren't added for it."]}}